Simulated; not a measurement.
{"formula": "Hf6BSb2", "space_group": "P-62m", "property": "plasma frequency and Fermi velocity", "method": {"name": "r²SCAN", "program": "The DFT code and BoltzTraP2 26.3.1", "known_error": "In our tests on 28 metals, its plasma frequencies missed the measured ones by 13% in the median and were mostly too high, most of all in the magnets Fe and FeSn, at 1.7 and 2.6 times the measured."}, "notes": ["BoltzTraP2 interpolated the bands from 120 irreducible k-points. The sums over the Fermi surface are at 300 K, without spin–orbit coupling. The plasma frequency is Drude's, unscreened. All electrons are taken to have one mean free path λ, which isn't calculated. Correlations that make electrons heavier are left out."], "values": {"plasma_frequency_eV": 2.44, "rms_fermi_velocity_1e5_m_per_s": 4.06, "resistivity_times_mean_free_path_1e-16_ohm_m2": 35.2, "lowest_plasma_frequency_eV": 1.18, "highest_plasma_frequency_eV": 3.89, "resistivity_times_mean_free_path_along_best_axis_1e-16_ohm_m2": 14.0, "resistivity_times_mean_free_path_along_worst_axis_1e-16_ohm_m2": 143}, "structure": {"cell": {"a": 7.457, "c": 3.683}, "sites": [["Hf", "3f", 0.3919, 0, 0], ["Hf", "3g", 0.7692, 0, 0.5], ["B", "1a", 0, 0, 0], ["Sb", "2d", "1/3", "2/3", 0.5]], "relaxed_in": "r²SCAN", "starting_structure": "a guess, made by putting other elements into another crystal's structure, and relaxing or resizing it with learned potentials"}, "ground_state": {"method": "r²SCAN", "program": "dft", "energy_above_hull_meV_per_atom": 0, "magnetic_order": "none"}, "notes_on_the_results": {"notes": ["The plasma frequency is 1.18 eV in the ab plane and 3.89 along c, with a root mean square of 2.44. On their own k-mesh, these sums have 0.27 states per eV and atom at the Fermi level.", "The resistivity times λ is 143 × 10⁻¹⁶ Ω m² in the ab plane and 14.0 along c, with a harmonic mean of 35.2."]}, "run_times": {"this_property": ["r²SCAN single point with band energies, 2 runs (9 atoms, 297 k-points): 35 s (bands at 56 k-points) and 49 s (bands at 120 k-points) on 4 vCPUs (Intel Xeon).", "r²SCAN single point with band energies (9 atoms, 297 k-points, bands at 320 k-points): 58 s on 16 vCPUs (Intel Xeon).", "BoltzTraP2, band interpolation and Boltzmann transport, 2 runs (9 atoms, 8 bands): 3 s (56 irreducible k-points) and 4 s (120 irreducible k-points) on 4 vCPUs (AMD EPYC).", "Together these used 22 vCPU-minutes."]}}